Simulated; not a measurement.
{"series": "Substitutional Sb at the 1/2⟨111⟩ 71° mixed dislocation in bcc elements", "what_changes": "the host", "about": "These values are gathered from the members' own records, and the series may have further members that aren't given here. A pair of members is compared in the methods that have both. The methods disagree on it if two put it in opposite orders, each by more than any stated margin, and it's otherwise too close to tell if one is within that margin. Signs are counted likewise. A percentage is null where the mean size is within the margin. Agreement between methods doesn't show that they're right.", "quantities": [{"quantity": "the binding energy at the best place found, in eV (positive for attraction)", "methods_and_checks": ["Plane-wave PAW DFT, on periodic arrays of dislocations 1 to 4 nm apart. PBEsol relaxed the structures, or RPBE those of Fe, Co and Ni, and the other methods are single points. This kind of calculation narrowly missed its check against measurements. r²SCAN gave 9 of 13 bindings within a factor of 1.5 (median error 18%), while H in Al, N in Fe, O in Ta and Ag in Al were 36 to 70% too weak. Differences between like cases had 13 of 16 signs right, but a median error of 53%, where 50% was allowed. That covers only the hosts Al, Fe, Ni, Cu, Ag, Ta and W."], "members": [{"member": "Nb", "note": "Its record lists doubts.", "PBEsol": 0.02, "r²SCAN": 0.05, "RPBE": 0.09}, {"member": "Mo", "PBEsol": 1.0, "r²SCAN": 1.0, "RPBE": 1.0}, {"member": "Ta", "note": "Its record lists doubts.", "PBEsol": 0.25, "RPBE": 0.3}, {"member": "W", "PBEsol": 1.47, "r²SCAN": 1.52, "RPBE": 1.49}]}]}